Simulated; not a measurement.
{"property": "local vibrational modes of a defect", "host": "cuprite Cu₂O", "formula": "Cu2O", "defect": "Zn on a site of Cu paired with an interstitial H", "symbol": "Zn_Cu–H_i", "charge": "0", "space_group_of_the_host": "Pn-3m", "series": ["Local modes of an interstitial H paired with another defect, in cuprite Cu₂O", "Local modes of Zn_Cu–H_i in cuprite Cu₂O, by charge", "Local modes of Zn_Cu–H_i(0) across hosts"], "method": "Every value is calculated by DFT, and not measured, in the plane-wave PAW program VASP 6.6.1, and is in the meta-GGA r²SCAN unless it's under another method's name. The cell has 72 sites, on the lattice of r²SCAN in our DFT code, with one mean-value k-point, a cutoff of 500 eV and the PAW files Cu_GW, H_GW, O_GW_new and Zn_GW. Each run began with a rough one in PBEsol. The form and spin that it starts from were the lowest at this charge in HSE06, in a search of many sites, shapes and spins in our DFT code, on an earlier build, in which this charge is stable for some Fermi levels. That leaves out states whose carrier spreads into the host's bands. Such a search misses a lower form in about 4% of cases. r²SCAN relaxed that start, and moved the light atom (H#1) by ±0.02 Å along three axes. The other force constants began as the perfect supercell's in r²SCAN, with guessed springs for new bonds. Those that a local mode needs were then calculated, by further moves along it, until at least 95% of it lay along calculated moves. That analysis is by our own code. To compare methods, the screened hybrid HSE06 and the GGAs PBEsol and RPBE were each set to relax the defect in that cell, and to move it there along the highest of those modes, up to three (only the highest of a degenerate set), allowing for a small change in their shape. All keep that one lattice. Each method's own would change its values. There is no dispersion term, spin–orbit coupling, temperature or zero-point expansion of the lattice.", "lab_check": "For modes of H, r²SCAN passed a check against 43 measured lines, mostly stretches, in Si, Ge, III–V and II–VI compounds and oxides. Taking the anharmonic fundamental where one is given, it was 3.3% off on average and 12% at worst, and its changes between defects in one host were 15% off, with the right sign in all 61 that were over 3%. Ten of those stretches have only a harmonic value, which was 5% too high on average. With the same anharmonic shifts, HSE06 was about 4% off (mostly too high), PBEsol 6% (mostly too low) and RPBE 3%. Over both H and heavier atoms, 45 isotope shifts were 4.6% off. Most of the measured lines were read in abstracts, reviews and tables, and no mode in a gap of the host's bands was among them.", "known_error": "In 95 defects in oxides, nitrides and other crystals with wide gaps, a cell of about twice this size changed local modes by 0.5% on average and 2.6% at most, but for one that relaxed otherwise. A 2×2×2 k-mesh changed those of about 120 defects by 0.2% on average and 3% at most. Harder PAW files at 950 eV changed 115 defects' modes by 0.5% on average and 7% at most. Moving every atom changed three defects' by at most 0.2%. A mode near a band's edge can count as local in one cell and not in another, and one can be missed if it's weakly localised, above all in a gap, or if it lies mostly on a displaced neighbour. Under 1,000 cm⁻¹ HSE06's values, which come from its forces, are now and then rough. ", "definitions": "A local mode here lies outside the perfect crystal's phonon bands (over 1% above their top, or in a gap and 2.5% clear of them), and has at least 30% of its kinetic energy on the light atoms and their neighbours. The defect's other atoms may have modes of their own, which are given apart, and only where they were calculated and lie over 2% above the bands. The point group is that of the atoms within about 3 Å of the defect, to 0.05 Å. Modes that it makes degenerate are given as one, at their mean, since the cell's shape and its k-points can split them, and can lower the point group too. Wavenumbers are harmonic unless they're called anharmonic, and are for each element's commonest isotope. Whether a mode shows in infrared absorption or Raman scattering isn't calculated. A light atom's force constants and own wavenumbers are with every other atom held, along its three principal axes, and aren't lines of a spectrum. Its quartiles are those of the wavenumbers among which its kinetic energy along that axis is shared once all atoms move. Inside the host's bands these are rough, since they rest mostly on the perfect crystal's force constants, and are no sharp lines. A small v is a vacancy.", "notes": ["In the search r²SCAN preferred a somewhat different structure, so in r²SCAN this one may be metastable."], "structure_in_r²SCAN": {"shape": "One Zn lies 0.45 Å from a 2-fold site of Cu, with 1 H at 1.61 Å and 2 O at 1.91 to 1.96 Å. One H lies between the sites, with 1 Zn at 1.61 Å and 3 Cu at 1.95 to 2.02 Å. Those two atoms are 1.61 Å apart.", "point_group": "C1, but within 0.15 Å of Cs", "atoms_Å": {"H#1": "0.000 0.000 0.000", "Zn#2": "-0.915 -0.887 -0.983", "Cu#3": "-1.149 1.228 0.988", "Cu#4": "0.998 1.223 -1.161", "Cu#5": "0.948 -1.498 0.963", "O#6": "-0.193 -2.527 -0.199", "O#7": "-0.065 2.367 -0.079", "O#8": "-2.170 -0.029 1.957", "O#9": "1.975 -0.036 -2.172"}, "largest_force_left_eV/Å": 0.007}, "electrons_in_r²SCAN": {"net_spin_μB": 0, "least_gap_within_one_spin_at_the_k_point_eV": 0.99, "energies_of_other_net_spins_above_it_unrelaxed_eV": {"2 μB": 1.02}}, "top_of_the_host's_phonon_bands_in_r²SCAN": "648 cm⁻¹, from the force constants of a perfect cell of 120 sites. Those lack the long-range field of the longest longitudinal optical waves, which may lie higher, or in a gap. Without that field a gap among the optical bands can also close, and a mode in it then isn't listed.", "local_modes": [{"r²SCAN_wavenumber_cm⁻¹": 1576, "degeneracy": 1, "lies": "143% above the host's phonon bands", "motion": "It mainly stretches Zn#2–H#1.", "shares_of_its_kinetic_energy": {"H#1": 0.98}, "moves_for_a_longest_of_1": {"H#1": "0.51 0.66 0.54"}, "changes_of_bonds_with_those_moves": {"H#1–Zn#2": 1.0, "H#1–Cu#3": -0.39, "H#1–Cu#4": -0.35}, "direction_of_H#1's_move": "6° from a ⟨111⟩ direction", "isotopes_in_r²SCAN": [{"change": "D in place of H at H#1", "wavenumber_cm⁻¹": 1123, "shift_cm⁻¹": -452.3, "ratio_of_H's_to_D's": 1.403}], "by_method_cm⁻¹": {"r²SCAN": 1576, "HSE06": 1602, "PBEsol": 1438, "RPBE": 1550}, "methods'_range_as_%_of_their_mean": 10.6}, {"r²SCAN_wavenumber_cm⁻¹": 773, "degeneracy": 1, "lies": "19% above the host's phonon bands", "shares_of_its_kinetic_energy": {"H#1": 0.79, "O#6": 0.09, "O#7": 0.07}, "moves_for_a_longest_of_1": {"H#1": "-0.46 0.73 -0.50", "O#6": "0.00 -0.08 0.00", "O#7": "-0.01 -0.07 -0.01"}, "changes_of_bonds_with_those_moves": {"H#1–Zn#2": -0.17, "H#1–Cu#3": -0.49, "H#1–Cu#4": -0.52, "H#1–Cu#5": 1.0}, "direction_of_H#1's_move": "12° from a ⟨111⟩ direction", "isotopes_in_r²SCAN": [{"change": "D in place of H at H#1", "no_value": "It then mixes with other modes, or no longer counts as local."}], "by_method_cm⁻¹": {"r²SCAN": 773, "HSE06": 853, "PBEsol": 784, "RPBE": 748}, "methods'_range_as_%_of_their_mean": 13.2}, {"r²SCAN_wavenumber_cm⁻¹": 374, "degeneracy": 1, "lies": "in the gap between the host's phonon bands, from 361 to 526 cm⁻¹, but so near them that the longest longitudinal optical waves, which the cell lacks, may reach it", "shares_of_its_kinetic_energy": {"H#1": 0.56, "O#7": 0.14, "O#9": 0.08, "O#8": 0.07}, "moves_for_a_longest_of_1": {"H#1": "0.73 0.00 -0.68", "O#7": "-0.09 0.00 0.09", "O#8": "0.05 0.03 -0.07", "O#9": "0.07 -0.03 -0.06"}, "changes_of_bonds_with_those_moves": {"H#1–Cu#3": 0.77, "H#1–Cu#4": -0.77}, "direction_of_H#1's_move": "2° from a ⟨110⟩ direction", "isotopes_in_r²SCAN": [{"change": "D in place of H at H#1", "no_value": "It then mixes with other modes, or no longer counts as local."}], "by_method_cm⁻¹": {"r²SCAN": 374, "HSE06": 421, "PBEsol": 362, "RPBE": 362}, "methods'_range_as_%_of_their_mean": 15.5}], "light_atoms_in_r²SCAN": [{"atom": "H#1", "neighbours_Å": {"Zn#2": 1.61, "Cu#3": 1.95, "Cu#4": 1.959, "Cu#5": 2.017}, "principal_axes": [{"axis": "-0.51 -0.66 -0.55", "force_constant_eV/Å²": 9.07, "own_wavenumber_cm⁻¹": 1564, "quartiles_cm⁻¹": [1580, 1580, 1580]}, {"axis": "0.45 -0.75 0.49", "force_constant_eV/Å²": 1.94, "own_wavenumber_cm⁻¹": 723, "quartiles_cm⁻¹": [770, 770, 770]}, {"axis": "-0.73 0.00 0.68", "force_constant_eV/Å²": 0.73, "own_wavenumber_cm⁻¹": 444, "quartiles_cm⁻¹": [370, 370, 520]}], "harmonic_zero_point_energy_saved_by_D_meV": 49}], "bonds_by_method_Å": {"H#1–Zn#2": {"r²SCAN": 1.61, "HSE06": 1.617, "PBEsol": 1.641, "RPBE": 1.607}}, "host_crystal": {"primitive_cell_Å": ["4.2470 0.0000 0.0000", "0.0000 4.2470 0.0000", "0.0000 0.0000 4.2470"], "supercell_matrices": {"72 sites": [[2, -1, -1], [-2, -1, -1], [1, 1, -2]]}}, "run_times": ["r²SCAN relaxation, force constants and local modes, in VASP, in the small cell (73 atoms): 3,894 s on 16 vCPUs (AMD EPYC).", "HSE06 relaxation and displacements, in VASP, in the small cell (73 atoms): 3,384 s on 32 vCPUs (Intel Xeon).", "PBEsol relaxation and displacements, in VASP, in the small cell (73 atoms): 702 s on 16 vCPUs (Intel Xeon).", "RPBE relaxation and displacements, in VASP, in the small cell (73 atoms): 1,202 s on 16 vCPUs (AMD EPYC).", "r²SCAN single point at another spin, in VASP, in the small cell (73 atoms): 315 s on 16 vCPUs (Intel Xeon)."]}